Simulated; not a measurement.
{"material": "I4/mmm Rb₂HgO₂(001) on F-43m BAs(110)", "family": "junctions of semiconductors and insulators", "design": {"substrate": "BAs", "film": "Rb2HgO2", "fit": 1}, "method": "One abrupt interface between two stoichiometric slabs in vacuum, at 0 K, with the film strained to the substrate. Indices are on the axes of each space group's standard setting. Each crystal was relaxed beforehand in r²SCAN+rVV10 in VASP. The learned potential PET-MAD ranked its faces and endings, and with D3 chose the arrangement, and but for magnetic metals and some other magnets set the film's thinning and inner displacements and each slab's far face, which DFT holds as they are. r²SCAN+rVV10 in our DFT code (PAW, 480 eV, dipole correction) relaxed up to 6 Å on each side of the interface, and the same atoms of each slab alone, for up to three pairs of endings. The values are those of the pair with the highest work of separation less the cost of its two cuts, which is the potential's less what the bare slabs gain in DFT. Band edges are those of the unstrained bulk crystals in HSE06, plus any spin–orbit shift from r²SCAN in VASP, lined up by the atoms' potentials in each slab's middle, and followed to the interface along any field there.", "check_against_measurements": {"summary": "The valence offsets were compared with published measurements on 103 pairs, whatever face was measured, and the conduction offsets on 40, many of them derived from measured gaps. They were 0.91 and 0.93 eV off (root mean square). Half of the valence offsets were within 0.38 eV, but 19 missed by over 1 eV, and the worst by 3.9 eV. Sorted afterwards, those with a face that is said to be made neutral by a partly filled plane, or with a warning of a field, did no better than predicting no change, and those with a gap of over 6 eV were about 1.2 eV off. The work and the dipole are unchecked. About a fifth of the library was added after this comparison: most of its magnets, ordered alloys and semimetals, every crystal of over 24 atoms, and those with Pr, Nd or a noble gas.", "properties": {"valence offset": {"bar": "missed, with a mean error in a change of 0.92 eV, against a bar of 0.35 and 1.76 for predicting no change", "least_change_taken_as_resolved": "0.95 eV"}, "conduction offset": {"bar": "missed, with a mean error in a change of 0.70 eV, against a bar of 0.35 and 1.42 for predicting no change", "least_change_taken_as_resolved": "0.95 eV"}}}, "known_limit": "Our DFT code often warns that a k-mesh, which is shifted off Γ, lacks the crystal's symmetry. For 107 bulk crystals with that warning, the HSE06 gaps were within 0.1 eV of VASP's. Its effect on the slabs is untested.", "warnings": ["Nothing tests how far the two crystals would react in time, or whether this interface could be grown. Other faces, endings or oxygen contents can give very different values."], "caution": "Some of these results are doubtful; see the notes after them.", "substrate": {"formula": "BAs", "space_group": "F-43m", "lattice_lengths_A": [4.78, 4.78, 4.78], "face": "(110)", "cells_in_the_ending": 1, "outer_planes_before_relaxing": "BAs, BAs at 1.7 Å", "on_the_relaxed_bare_face": "each element's outermost atom lies at a depth of 0.0 Å for As and 0.5 Å for B", "hse06_gap_eV": 1.75, "r2scan_rvv10_gap_without_spin_orbit_coupling_eV": 1.34, "spin_orbit_coupling_included": true, "bare_ionisation_energy_eV": 5.45, "bare_electron_affinity_eV": 3.69}, "film": {"formula": "Rb2HgO2", "space_group": "I4/mmm", "lattice_lengths_A": [4.087, 4.087, 14.263], "face": "(001)", "cells_in_the_ending": 1, "outer_planes_before_relaxing": "Rb, O at 0.4 Å, Hg at 2.4 Å", "on_the_relaxed_bare_face": "each element's outermost atom lies at a depth of 0.0 Å for Rb, 0.5 Å for O and 2.4 Å for Hg", "note": "The lattice lengths are the unstrained crystal's, and the bare levels the strained film's.", "hse06_gap_eV": 3.39, "r2scan_rvv10_gap_without_spin_orbit_coupling_eV": 2.46, "spin_orbit_coupling_included": true, "bare_ionisation_energy_eV": 3.5, "bare_electron_affinity_eV": 0.1}, "fit": "6 cells of Rb₂HgO₂(001) on 6 of BAs(110), with [010] along [1-1-1], in 97.0 Å² and 258 atoms; the film is strained by +1.3% and −4.5% in the plane and +1.0% along its normal", "values": {"valence_offset_eV": 0.02, "conduction_offset_eV": 1.66, "work_of_separation_J_per_m2": 0.26, "shortest_distance_across_A": 3.47, "interface_dipole_eV": -1.93, "alignment": "between types I and II, as the two valence edges are nearly level"}, "standard_errors": {}, "definitions": {"valence_offset_eV": "The film's valence edge less the substrate's.", "conduction_offset_eV": "The film's conduction edge less the substrate's.", "work_of_separation_J_per_m2": "The energy to part the interface into two relaxed slabs, with the film still strained.", "shortest_distance_across_A": "The shortest distance between an atom of the substrate and one of the film.", "interface_dipole_eV": "How far joining raises the film's levels against the substrate's, from where a common vacuum level puts them."}, "search": ["the learned potential PET-MAD, with D3's dispersion, relaxed 32 placings, and has a work of separation of 0.41 J/m² for this one", "BAs ends, before relaxing and in one cell of its face, in BAs, BAs at 1.7 Å", "Rb₂HgO₂ ends, before relaxing and in one cell of its face, in Rb, O at 0.4 Å, Hg at 2.4 Å"], "other_endings": [], "bonding": "shortest distance across 3.47 Å (Rb–As, the film's atom first); contacts within 1.17 times their covalent radii and 0.7 Å of both atoms' shortest: Rb–As 7.2 per nm² at 3.47–3.94 Å", "structure": {"cell_A": [[6.761, 4.78, 0.0], [-6.761, 9.561, 0.0], [0.0, 0.0, 60.48]], "symbols": "B As B As B As B As B As B As B As B As B As B As B As B As B As B As B As B As B As B As B As B As B As B As B As B As B As B As B As B As B As B As B As B As B As B As B As B As B As B As B As B As B As B As B As B As B As B As B As B As B As B As B As B As B As B As B As B As B As B As B As B As B As B As B As B As B As B As B As B As B As B As B As B As B As B As B As B As B As B As B As B As B As B As B As B As Rb O Hg O Rb Rb O Hg O Rb Rb O Hg O Rb Rb O Hg O Rb Rb O Hg O Rb Rb O Hg O Rb Rb O Hg O Rb Rb O Hg O Rb Rb O Hg O Rb Rb O Hg O Rb Rb O Hg O Rb Rb O Hg O Rb Rb O Hg O Rb Rb O Hg O Rb Rb O Hg O Rb Rb O Hg O Rb Rb O Hg O Rb Rb O Hg O Rb", "substrate_atoms": 168, "positions_from_the_learned_potential_A": [[-1.69, 6.9, 8.31], [-3.38, 5.9, 7.78], [-3.38, 9.56, 9.61], [-1.69, 8.39, 9.62], [-1.69, 7.16, 11.32], [-3.38, 5.97, 11.31], [-3.38, 4.78, 13.0], [-1.69, 8.37, 13.0], [-1.69, 7.17, 14.69], [-3.38, 5.98, 14.69], [-3.38, 4.78, 16.38], [-1.69, 8.37, 16.38], [-1.69, 7.17, 18.07], [-3.38, 5.98, 18.07], [-3.38, 9.56, 19.76], [-1.69, 8.37, 19.76], [-1.69, 7.17, 21.45], [-3.38, 5.98, 21.45], [-3.38, 4.78, 23.14], [-1.69, 8.37, 23.14], [-1.69, 7.17, 24.83], [-3.38, 5.98, 24.83], [3.38, 9.55, 26.5], [-1.69, 8.36, 26.52], [-1.69, 7.16, 28.22], [-3.38, 5.99, 28.21], [3.37, 9.29, 29.53], [-1.7, 8.29, 30.03], [-1.69, 11.68, 8.31], [-3.38, 10.68, 7.78], [3.38, 4.78, 9.61], [5.07, 3.61, 9.62], [-1.69, 11.94, 11.32], [-3.38, 10.75, 11.31], [-3.38, 9.56, 13.0], [-1.69, 13.15, 13.0], [-1.69, 11.95, 14.69], [-3.38, 10.76, 14.69], [-3.38, 9.56, 16.38], [5.07, 3.59, 16.38], [-1.69, 11.95, 18.07], [-3.38, 10.76, 18.07], [3.38, 4.78, 19.76], [5.07, 3.59, 19.76], [-1.69, 11.95, 21.45], [-3.38, 10.76, 21.45], [-3.38, 9.56, 23.14], [5.07, 3.59, 23.14], [-1.69, 11.95, 24.83], [-3.38, 10.76, 24.83], [-3.38, 9.55, 26.5], [-1.69, 13.14, 26.52], [-1.69, 11.94, 28.21], [-3.38, 10.78, 28.21], [-3.38, 9.3, 29.53], [-1.69, 13.09, 30.02], [1.69, 2.12, 8.31], [-0.0, 1.12, 7.78], [-0.0, 4.78, 9.61], [1.69, 3.61, 9.62], [1.69, 2.38, 11.32], [0.0, 1.19, 11.31], [0.0, 0.0, 13.0], [1.69, 3.59, 13.0], [1.69, 2.39, 14.69], [0.0, 1.2, 14.69], [0.0, 0.0, 16.38], [1.69, 3.59, 16.38], [1.69, 2.39, 18.07], [0.0, 1.2, 18.07], [-0.0, 4.78, 19.76], [1.69, 3.59, 19.76], [1.69, 2.39, 21.45], [0.0, 1.2, 21.45], [0.0, 0.0, 23.14], [1.69, 3.59, 23.14], [1.69, 2.39, 24.83], [-0.0, 1.2, 24.83], [0.0, 14.33, 26.5], [1.69, 3.58, 26.52], [1.69, 2.39, 28.22], [-0.0, 1.22, 28.21], [-0.0, 14.07, 29.53], [1.69, 3.5, 30.05], [1.69, 6.9, 8.31], [-0.0, 5.9, 7.78], [-0.0, 9.56, 9.61], [1.69, 8.39, 9.62], [1.69, 7.16, 11.32], [0.0, 5.97, 11.31], [0.0, 4.78, 13.0], [1.69, 8.37, 13.0], [1.69, 7.17, 14.69], [0.0, 5.98, 14.69], [0.0, 4.78, 16.38], [1.69, 8.37, 16.38], [1.69, 7.17, 18.07], [0.0, 5.98, 18.07], [0.0, 9.56, 19.76], [1.69, 8.37, 19.76], [1.69, 7.17, 21.45], [0.0, 5.98, 21.45], [0.0, 4.78, 23.14], [1.69, 8.37, 23.14], [1.69, 7.17, 24.83], [-0.0, 5.98, 24.83], [0.0, 4.77, 26.51], [1.69, 8.36, 26.52], [1.69, 7.17, 28.22], [0.0, 6.0, 28.21], [0.01, 4.51, 29.53], [1.69, 8.29, 30.06], [1.69, 11.68, 8.31], [-0.0, 10.68, 7.78], [-0.0, 14.34, 9.61], [-5.07, 8.39, 9.62], [1.69, 11.94, 11.32], [0.0, 10.75, 11.31], [0.0, 9.56, 13.0], [-5.07, 8.37, 13.0], [-5.07, 7.17, 14.69], [0.0, 10.76, 14.69], [0.0, 9.56, 16.38], [-5.07, 8.37, 16.38], [1.69, 11.95, 18.07], [-0.0, 10.76, 18.07], [-0.0, 14.34, 19.76], [-5.07, 8.37, 19.76], [-5.07, 7.17, 21.45], [-0.0, 10.76, 21.45], [0.0, 9.56, 23.14], [-5.07, 8.37, 23.14], [-5.07, 7.17, 24.83], [-0.0, 10.76, 24.83], [0.0, 9.55, 26.5], [-5.07, 8.36, 26.52], [1.69, 11.94, 28.21], [-0.0, 10.77, 28.21], [-0.0, 9.29, 29.54], [-5.07, 8.29, 30.02], [5.07, 6.9, 8.31], [3.38, 5.9, 7.78], [3.38, 9.56, 9.61], [-1.69, 3.61, 9.62], [5.07, 7.16, 11.32], [3.38, 5.97, 11.31], [3.38, 4.78, 13.0], [-1.69, 3.59, 13.0], [-1.69, 2.39, 14.69], [3.38, 5.98, 14.69], [3.38, 4.78, 16.38], [-1.69, 3.59, 16.38], [5.07, 7.17, 18.07], [3.38, 5.98, 18.07], [3.38, 9.56, 19.76], [-1.69, 3.59, 19.76], [-1.69, 2.39, 21.45], [3.38, 5.98, 21.45], [3.38, 4.78, 23.14], [-1.69, 3.59, 23.14], [5.07, 7.17, 24.83], [3.38, 5.98, 24.83], [3.38, 4.77, 26.5], [-1.69, 3.58, 26.51], [5.07, 7.16, 28.21], [3.38, 6.0, 28.21], [3.37, 4.51, 29.53], [-1.69, 3.52, 30.0], [-0.43, 8.88, 52.7], [-3.24, 9.28, 52.17], [-3.25, 9.28, 50.2], [2.39, 8.48, 48.23], [-0.43, 8.88, 47.79], [-3.25, 9.28, 45.44], [-0.43, 8.88, 45.0], [-0.43, 8.88, 43.02], [-0.43, 8.88, 41.03], [-3.25, 9.28, 40.59], [-0.43, 8.88, 38.24], [-3.25, 9.27, 37.82], [-3.26, 9.26, 35.84], [2.41, 8.5, 33.91], [-0.4, 8.87, 33.31], [1.83, 5.69, 52.7], [-0.99, 6.09, 52.17], [-0.99, 6.09, 50.2], [4.64, 5.29, 48.23], [1.82, 5.69, 47.79], [-0.99, 6.09, 45.44], [1.82, 5.69, 45.0], [1.82, 5.69, 43.02], [1.82, 5.69, 41.03], [-0.99, 6.09, 40.59], [1.82, 5.69, 38.24], [-1.0, 6.09, 37.83], [-0.98, 6.09, 35.85], [4.63, 5.25, 33.9], [1.84, 5.73, 33.16], [-2.68, 12.07, 52.7], [1.26, 2.9, 52.17], [1.26, 2.9, 50.2], [0.13, 11.67, 48.23], [-2.68, 12.07, 47.79], [1.26, 2.9, 45.44], [-2.69, 12.06, 45.0], [-2.69, 12.06, 43.02], [-2.69, 12.06, 41.03], [1.26, 2.9, 40.59], [-2.68, 12.07, 38.24], [1.26, 2.9, 37.86], [1.28, 2.91, 35.89], [0.16, 11.66, 33.89], [-2.69, 12.03, 33.25], [-3.81, 6.49, 52.7], [0.14, 11.67, 52.17], [0.13, 11.67, 50.2], [-1.0, 6.09, 48.23], [-3.81, 6.49, 47.79], [0.13, 11.67, 45.44], [-3.81, 6.49, 45.0], [-3.81, 6.49, 43.02], [-3.81, 6.49, 41.03], [0.13, 11.67, 40.59], [-3.81, 6.49, 38.24], [0.13, 11.67, 37.82], [0.15, 11.67, 35.84], [-0.95, 6.08, 33.91], [-3.77, 6.5, 33.12], [-1.55, 3.3, 52.7], [2.39, 8.48, 52.17], [2.39, 8.48, 50.2], [1.26, 2.9, 48.23], [-1.56, 3.3, 47.79], [2.39, 8.48, 45.44], [-1.56, 3.3, 45.0], [-1.56, 3.3, 43.02], [-1.56, 3.3, 41.03], [2.39, 8.48, 40.59], [-1.56, 3.3, 38.24], [2.38, 8.48, 37.84], [2.39, 8.49, 35.86], [1.29, 2.9, 33.94], [-1.53, 3.27, 33.41], [-6.06, 9.68, 52.7], [4.64, 5.29, 52.17], [4.64, 5.29, 50.2], [-3.25, 9.28, 48.23], [-6.06, 9.68, 47.79], [4.64, 5.29, 45.44], [-6.07, 9.67, 45.0], [-6.07, 9.67, 43.02], [-6.07, 9.67, 41.03], [4.64, 5.29, 40.59], [-6.06, 9.68, 38.24], [4.63, 5.29, 37.83], [4.62, 5.26, 35.85], [-3.26, 9.25, 33.89], [-6.07, 9.68, 33.24]], "relaxed_positions_A": [[-1.69, 6.9, 8.31], [-3.38, 5.9, 7.78], [-3.38, 9.56, 9.61], [-1.69, 8.39, 9.62], [-1.69, 7.16, 11.32], [-3.38, 5.97, 11.31], [-3.38, 4.78, 13.0], [-1.69, 8.37, 13.0], [-1.69, 7.17, 14.69], [-3.38, 5.98, 14.69], [-3.38, 4.78, 16.38], [-1.69, 8.37, 16.38], [-1.69, 7.17, 18.07], [-3.38, 5.98, 18.07], [-3.38, 9.56, 19.76], [-1.69, 8.37, 19.76], [-1.69, 7.17, 21.45], [-3.38, 5.98, 21.45], [-3.38, 4.78, 23.14], [-1.69, 8.37, 23.14], [-1.69, 7.17, 24.83], [-3.38, 5.98, 24.83], [3.38, 9.55, 26.51], [-1.69, 8.36, 26.53], [-1.69, 7.16, 28.22], [-3.38, 5.99, 28.21], [3.38, 9.27, 29.53], [-1.7, 8.27, 30.05], [-1.69, 11.68, 8.31], [-3.38, 10.68, 7.78], [3.38, 4.78, 9.61], [5.07, 3.61, 9.62], [-1.69, 11.94, 11.32], [-3.38, 10.75, 11.31], [-3.38, 9.56, 13.0], [-1.69, 13.15, 13.0], [-1.69, 11.95, 14.69], [-3.38, 10.76, 14.69], [-3.38, 9.56, 16.38], [5.07, 3.59, 16.38], [-1.69, 11.95, 18.07], [-3.38, 10.76, 18.07], [3.38, 4.78, 19.76], [5.07, 3.59, 19.76], [-1.69, 11.95, 21.45], [-3.38, 10.76, 21.45], [-3.38, 9.56, 23.14], [5.07, 3.59, 23.14], [-1.69, 11.95, 24.83], [-3.38, 10.76, 24.83], [-3.38, 9.55, 26.51], [-1.69, 13.14, 26.53], [-1.69, 11.95, 28.22], [-3.38, 10.77, 28.21], [-3.38, 9.27, 29.53], [-1.68, 13.07, 30.05], [1.69, 2.12, 8.31], [-0.0, 1.12, 7.78], [-0.0, 4.78, 9.61], [1.69, 3.61, 9.62], [1.69, 2.38, 11.32], [0.0, 1.19, 11.31], [0.0, 0.0, 13.0], [1.69, 3.59, 13.0], [1.69, 2.39, 14.69], [0.0, 1.2, 14.69], [0.0, 0.0, 16.38], [1.69, 3.59, 16.38], [1.69, 2.39, 18.07], [0.0, 1.2, 18.07], [0.0, 4.78, 19.76], [1.69, 3.59, 19.76], [1.69, 2.39, 21.45], [0.0, 1.2, 21.45], [0.0, 0.0, 23.14], [1.69, 3.59, 23.14], [1.69, 2.39, 24.83], [0.0, 1.2, 24.83], [0.0, 14.33, 26.5], [1.69, 3.58, 26.53], [1.69, 2.39, 28.22], [0.0, 1.21, 28.21], [0.01, 14.05, 29.52], [1.7, 3.49, 30.07], [1.69, 6.9, 8.31], [-0.0, 5.9, 7.78], [-0.0, 9.56, 9.61], [1.69, 8.39, 9.62], [1.69, 7.16, 11.32], [0.0, 5.97, 11.31], [0.0, 4.78, 13.0], [1.69, 8.37, 13.0], [1.69, 7.17, 14.69], [0.0, 5.98, 14.69], [0.0, 4.78, 16.38], [1.69, 8.37, 16.38], [1.69, 7.17, 18.07], [0.0, 5.98, 18.07], [0.0, 9.56, 19.76], [1.69, 8.37, 19.76], [1.69, 7.17, 21.45], [0.0, 5.98, 21.45], [0.0, 4.78, 23.14], [1.69, 8.37, 23.14], [1.69, 7.17, 24.83], [0.0, 5.98, 24.83], [0.0, 4.77, 26.51], [1.69, 8.36, 26.53], [1.69, 7.17, 28.22], [0.0, 5.99, 28.21], [0.01, 4.49, 29.53], [1.69, 8.27, 30.08], [1.69, 11.68, 8.31], [-0.0, 10.68, 7.78], [-0.0, 14.34, 9.61], [-5.07, 8.39, 9.62], [1.69, 11.94, 11.32], [0.0, 10.75, 11.31], [0.0, 9.56, 13.0], [-5.07, 8.37, 13.0], [-5.07, 7.17, 14.69], [0.0, 10.76, 14.69], [0.0, 9.56, 16.38], [-5.07, 8.37, 16.38], [1.69, 11.95, 18.07], [0.0, 10.76, 18.07], [0.0, 14.34, 19.76], [-5.07, 8.37, 19.76], [-5.07, 7.17, 21.45], [0.0, 10.76, 21.45], [0.0, 9.56, 23.14], [-5.07, 8.37, 23.14], [-5.07, 7.17, 24.83], [0.0, 10.76, 24.83], [-0.0, 9.55, 26.51], [-5.07, 8.36, 26.53], [1.69, 11.94, 28.22], [0.0, 10.76, 28.21], [0.0, 9.26, 29.53], [-5.06, 8.28, 30.05], [5.07, 6.9, 8.31], [3.38, 5.9, 7.78], [3.38, 9.56, 9.61], [-1.69, 3.61, 9.62], [5.07, 7.16, 11.32], [3.38, 5.97, 11.31], [3.38, 4.78, 13.0], [-1.69, 3.59, 13.0], [-1.69, 2.39, 14.69], [3.38, 5.98, 14.69], [3.38, 4.78, 16.38], [-1.69, 3.59, 16.38], [5.07, 7.17, 18.07], [3.38, 5.98, 18.07], [3.38, 9.56, 19.76], [-1.69, 3.59, 19.76], [-1.69, 2.39, 21.45], [3.38, 5.98, 21.45], [3.38, 4.78, 23.14], [-1.69, 3.59, 23.14], [5.07, 7.17, 24.83], [3.38, 5.98, 24.83], [3.38, 4.77, 26.51], [-1.69, 3.58, 26.53], [5.07, 7.16, 28.21], [3.38, 5.99, 28.21], [3.38, 4.49, 29.53], [-1.69, 3.5, 30.03], [-0.42, 8.88, 52.72], [-3.24, 9.28, 52.19], [-3.24, 9.28, 50.22], [2.39, 8.48, 48.25], [-0.43, 8.88, 47.81], [-3.24, 9.27, 45.46], [-0.43, 8.87, 45.02], [-0.43, 8.87, 43.04], [-0.43, 8.87, 41.05], [-3.24, 9.27, 40.61], [-0.43, 8.88, 38.26], [-3.25, 9.27, 37.82], [-3.25, 9.26, 35.85], [2.4, 8.49, 33.92], [-0.4, 8.88, 33.36], [1.83, 5.69, 52.72], [-0.99, 6.09, 52.19], [-0.99, 6.09, 50.22], [4.64, 5.29, 48.25], [1.83, 5.69, 47.81], [-0.99, 6.09, 45.46], [1.82, 5.69, 45.02], [1.82, 5.69, 43.04], [1.83, 5.69, 41.05], [-0.99, 6.09, 40.61], [1.83, 5.69, 38.26], [-0.99, 6.09, 37.83], [-0.98, 6.09, 35.86], [4.63, 5.26, 33.91], [1.84, 5.72, 33.24], [-2.68, 12.06, 52.72], [1.27, 2.9, 52.19], [1.26, 2.9, 50.22], [0.14, 11.66, 48.25], [-2.68, 12.06, 47.81], [1.26, 2.9, 45.46], [-2.68, 12.06, 45.02], [-2.68, 12.06, 43.04], [-2.68, 12.06, 41.05], [1.26, 2.9, 40.61], [-2.68, 12.06, 38.26], [1.27, 2.9, 37.86], [1.28, 2.91, 35.89], [0.16, 11.67, 33.91], [-2.7, 12.03, 33.34], [-3.8, 6.49, 52.72], [0.14, 11.67, 52.19], [0.14, 11.67, 50.22], [-0.99, 6.09, 48.25], [-3.81, 6.49, 47.81], [0.14, 11.66, 45.46], [-3.81, 6.48, 45.02], [-3.81, 6.48, 43.04], [-3.81, 6.48, 41.05], [0.14, 11.66, 40.61], [-3.81, 6.49, 38.26], [0.14, 11.66, 37.83], [0.15, 11.67, 35.86], [-0.96, 6.1, 33.91], [-3.78, 6.5, 33.21], [-1.55, 3.3, 52.72], [2.39, 8.48, 52.19], [2.39, 8.48, 50.22], [1.26, 2.9, 48.25], [-1.55, 3.3, 47.81], [2.39, 8.48, 45.46], [-1.56, 3.3, 45.02], [-1.56, 3.3, 43.04], [-1.55, 3.3, 41.05], [2.39, 8.48, 40.61], [-1.55, 3.3, 38.26], [2.39, 8.48, 37.84], [2.39, 8.49, 35.87], [1.28, 2.91, 33.94], [-1.54, 3.28, 33.49], [-6.06, 9.67, 52.72], [4.65, 5.29, 52.19], [4.64, 5.29, 50.22], [-3.24, 9.27, 48.25], [-6.06, 9.67, 47.81], [4.64, 5.29, 45.46], [-6.06, 9.67, 45.02], [-6.06, 9.67, 43.04], [-6.06, 9.67, 41.05], [4.64, 5.29, 40.61], [-6.06, 9.67, 38.26], [4.64, 5.29, 37.83], [4.63, 5.27, 35.86], [-3.26, 9.25, 33.89], [-6.08, 9.68, 33.3]], "largest_force_eV_per_A": 0.013}, "notes_on_the_results": {"warnings": ["The joined cell has next to no gap in r²SCAN, so the offsets depend on how the states there are filled."]}, "run_times": ["structure search with the learned potential PET-MAD and D3 (258 atoms): 457 s on 16 vCPUs (AMD EPYC).", "r²SCAN+rVV10 potentials and edges of a bulk crystal in our DFT code, 2 runs (2 to 5 atoms): 4 to 5 s each on 16 vCPUs (AMD EPYC).", "HSE06 band edges of a bulk crystal in our DFT code, 2 runs (2 to 5 atoms): 8 s each on 16 vCPUs (AMD EPYC, Intel Xeon).", "r²SCAN+rVV10 relaxation of a slab in our DFT code, 3 runs (90 to 258 atoms): 51 to 2,289 s each on 16 vCPUs (AMD EPYC, Intel Xeon).", "r²SCAN+rVV10 single point of a slab in our DFT code, 3 runs (90 to 258 atoms): 79 to 786 s each on 16 vCPUs (AMD EPYC)."]}